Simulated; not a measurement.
{"formula": "AuCrS4", "space_group": "P2/m", "property": "altermagnetism and spin splitting", "method": {"name": "r²SCAN", "program": "our DFT code", "known_error": "Its classing of a given order agreed with a second analysis for all 137 antiferromagnets in our tests, so it is as sure as the calculated order and structure."}, "notes": ["The values leave out spin–orbit coupling.", "The remaining notes are on the crystal's structure and ground state.", "r²SCAN can choose the wrong magnetic order, or give one to a crystal that really has none."], "caution": "The crystal's structure or ground state is in some doubt; see the notes after the results.", "values": {"is_altermagnet": false, "largest_spin_moment_within_a_sphere_μB": 2.73}, "structure": {"cell": {"a": 4.74, "b": 3.534, "c": 6.994, "beta": 91.5}, "sites": [["Au", "1a", 0, 0, 0], ["Cr", "1f", 0, 0.5, 0.5], ["S", "2m", 0.3203, 0, 0.4095], ["S", "2n", 0.1964, 0.5, 0.8207]], "relaxed_in": "r²SCAN", "starting_structure": "a guess, made by putting other elements into another crystal's structure, and relaxing or resizing it with learned potentials"}, "ground_state": {"method": "r²SCAN", "program": "our DFT code", "energy_above_hull_meV_per_atom": 53, "magnetic_order": "antiferromagnetic"}, "repeats": [{"of": "an analysis of altermagnetism", "report": ["VASP calculated it again in r²SCAN, from its magnetic order and with no atom moved. The largest moment in an atom's sphere is 2.72 μB, where it was 2.73.", "Spin symmetry: it isn't an altermagnet, since a translation takes one spin's atoms to the other's, which makes the two spins' bands the same at every k-point. None of the orders that the ground state searched is one.", "VASP made no search of its own for magnetic orders."], "run_times": {"this_calculation": ["VASP, r²SCAN single point (12 atoms, 30 k-points, spin-polarised, light settings): 2.8 min on 4 vCPUs (AMD EPYC).", "VASP, r²SCAN single point (12 atoms, 100 k-points, spin-polarised): 4.8 min on 16 vCPUs (AMD EPYC).", "Together these used 89 vCPU-minutes."]}}], "notes_on_the_results": {"notes": ["In the calculated order, spins are parallel out to 3.53 Å, and opposed in all of the Cr–Cr pairs at 4.74 Å and in all at 5.91 Å. The real crystal's pattern can be another.", "It isn't an altermagnet, since a translation takes one spin's atoms to the other's, which makes the two spins' bands the same at every k-point. None of the orders that were searched is one.", "The remaining notes are on the crystal's structure and ground state.", "Calculated moments can open a gap as narrow as this crystal's in one that is really a metal, as r²SCAN's do in TaSe₂, though a real gap may also be wider."]}}